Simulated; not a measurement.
{"property": "migration barrier, by several methods", "host": "GaP", "host_structure": "zinc-blende", "defect": "interstitial V", "charge": 0, "unpaired_electrons": 5, "definition": "The highest point of the lowest path that was found on which the guest can travel without end in at least one direction, counted from the defect's lowest form (a form is a relaxed local minimum), at a fixed charge and spin. As for diffusion in equilibrium, the path needn't pass through that form, though a guest that starts there has to get out of it first. The guest may take a host atom's site while that atom stays beside it (within 3.3 Å for the lowest form, unless the path has a lower one, and about 4.7 Å on the way, or 0.3 Å more in the larger cell). It leaves out the energy to form the defect, and any trapping at others. That path is r²SCAN's, for travel in all three dimensions. A rough first look in r²SCAN tried the charges +4, +3, +2, +1 and 0, and set aside +3, for which it had no lowest form that held its carriers. This one was taken as the lowest of the rest over part of the gap. It needn't be the stable one at a given Fermi level.", "in_every_method": "The structures are r²SCAN's, in fixed supercells on the host's r²SCAN lattice, and the other methods' values are at those. A method shares the doubts of those that it builds on. There is no zero-point, thermal or spin–orbit term, and the two functionals have no added dispersion term. The number of unpaired electrons is held.", "check_against_measurements": "The measured barriers were of guests and vacancies, mostly in silicon, all under 2.1 eV, and none of a halogen. RPA+ and CCSD(T) came no nearer than r²SCAN. The search can miss a lower form or path, which no later method would mend, and a measured barrier can include trapping or be along a harder direction.", "methods": [{"method": "r²SCAN", "program": "dft", "how": "Plane-wave PAW DFT, on the host's r²SCAN lattice, with the supercell fixed and all atoms free. Forms were relaxed from many starts and joined by climbing-image elastic bands, in r²SCAN at 420 eV, in 64 sites with 2×2×2 k-points. The search then went on from its low forms and hops in 216 sites with one mean-value k-point. In all it took 167 relaxations and 105 bands in r²SCAN. r²SCAN's barrier is from single points on the deciding structures, at 520 eV with 2×2×2 k-points. Those runs were made earlier, and aren't among the times below.", "known_error": "It missed 20 measured barriers in covalent semiconductors by 0.11 eV on average (at worst 0.75 too low).", "barrier_eV": 0.91}, {"method": "HSE06", "program": "dft", "how": "r²SCAN's value, plus the change from r²SCAN to HSE06 in self-consistent single points, in 64 sites at 520 eV with 2×2×2 k-points.", "known_error": "It missed 20 measured barriers in covalent semiconductors by 0.14 eV on average (at worst 0.76 too low).", "barrier_eV": 0.85}, {"method": "RPA+ on r²SCAN's orbitals", "program": "dft", "how": "r²SCAN's value, plus the change from r²SCAN to exact exchange with random-phase correlation and a local short-range correction, evaluated once on r²SCAN's orbitals. That is for the whole cell of 64 sites at 500 eV, without the cores' correlation, at the one k-point (½, ½, 0).", "known_error": "It missed 19 measured barriers in covalent semiconductors by 0.11 eV on average (at worst 0.78 too low). Another k-point moved its change by up to 0.24 eV in a test with a small gap, and by 0.03 or less in four others.", "barrier_eV": 0.93, "each_run_with_its_scf": ["24.6 minutes on 32 vCPUs, with 24 GiB", "22.8 minutes on 32 vCPUs, with 24 GiB"]}, {"method": "RPA+ on HSE06's orbitals", "program": "dft", "how": "HSE06's value, plus the change from HSE06 to exact exchange with random-phase correlation and a local short-range correction, evaluated once on HSE06's orbitals. That is for the whole cell of 64 sites at 500 eV, without the cores' correlation, at the one k-point (½, ½, 0).", "known_error": "It missed 20 measured barriers in covalent semiconductors by 0.11 eV on average (at worst 0.77 too low). Other k-points moved its change by up to 0.05 eV in five hops in Si and Ge.", "barrier_eV": 0.91, "each_run_with_its_scf": ["27.2 minutes on 32 vCPUs, with 32 GiB", "30.5 minutes on 32 vCPUs, with 32 GiB"]}, {"method": "CCSD(T) embedded in RPA+", "program": "dft", "how": "The value in RPA+ on HSE06's orbitals, plus the change when coupled cluster with singles, doubles and perturbative triples replaces it for a region around the defect, in the same cell and at the same k-point. It keeps about 8 to 11 virtual natural orbitals for each occupied one, with an MP2 correction for more. The rest of the crystal stays in RPA+.", "known_error": "It missed 20 measured barriers in covalent semiconductors by 0.11 eV on average (at worst 0.73 too low). A larger region or more virtual orbitals moved it by up to 0.03 eV in five simple closed-shell hops.", "why_null": "It wasn't run, since a region of whole shells, with all the nearest neighbours of the atoms that change, would have over about 33 occupied orbitals, the limit that was set for these machines' memory.", "barrier_eV": null}], "structures": {"about": "r²SCAN's places in the smaller cell, in Å, of the atoms near the change, at the minimum and then at the saddle, where like atoms are paired by nearness. The saddle needn't lie beside the minimum, so the arrows needn't show a single hop, and an atom's periodic image may be nearer to the guest than the place that is shown.", "unit_cell_ang": [[5.451, 0.0, 0.0], [0.0, 5.451, 0.0], [0.0, 0.0, 5.451]], "supercell_ang": [[0.0, 0.0, 10.902], [10.902, 0.0, 0.0], [0.0, 10.902, 0.0]], "atoms": ["V 0.00 0.00 0.00 → -0.69 0.69 0.70", "P -1.40 1.42 -1.41 → -1.40 1.41 -1.47", "P 1.42 1.41 1.41 → 1.48 1.41 1.41", "P -1.40 -1.42 1.42 → -1.40 -1.47 1.41", "P 1.42 -1.41 -1.41 → 1.34 -1.33 -1.33", "Ga -2.76 0.00 0.00 → -2.91 -0.09 -0.08", "Ga 0.01 2.77 0.00 → 0.09 2.92 -0.08", "Ga 0.01 0.00 2.77 → 0.10 -0.09 2.92", "Ga 0.01 0.00 -2.77 → 0.00 0.01 -2.74", "Ga 0.01 -2.77 0.00 → 0.00 -2.75 0.02", "Ga 2.78 0.00 0.00 → 2.75 0.01 0.02"]}, "run_times": ["r²SCAN single point, in the DFT code, 2 runs (65 atoms): 40 to 42 s each on 16 vCPUs (AMD EPYC).", "HSE06 single point, in the DFT code, 2 runs (65 atoms): 324 to 325 s each on 16 vCPUs (AMD EPYC).", "RPA+ single point on r²SCAN's orbitals, in the DFT code, 2 runs (65 atoms): 1,367 to 1,475 s each on 32 vCPUs (AMD EPYC).", "RPA+ single point on HSE06's orbitals, in the DFT code, 2 runs (65 atoms): 1,636 to 1,834 s each on 32 vCPUs (AMD EPYC)."]}